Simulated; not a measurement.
{"series": "Adsorption of compounds of Mo on Si₀.₅Ge₀.₅(100)-(2×1), with one H on each dimer atom, beyond DFT", "what_changes": "the ligands", "about": "These values are gathered from the members' own records, and the series may have further members that aren't given here. A pair of members is compared in the methods that have both. The methods disagree on it if two put it in opposite orders, each by more than any stated margin, and it's otherwise too close to tell if one is within that margin. Signs are counted likewise. A percentage is null where the mean size is within the margin. Agreement between methods doesn't show that they're right.", "quantities": [{"quantity": "adsorption energy, in eV", "methods_and_checks": ["Plane-wave PAW DFT, with one adsorbate in a periodic slab's cell. A learned potential proposed the poses, r²SCAN+rVV10 relaxed the best, and the other functionals took its lowest structure, which they relaxed again on metals and left as it was elsewhere, so another form may be lower in them. Each value is for the lowest structure found in which the adsorbate stays whole, counted from the clean slab and the free adsorbate, and is negative for binding. A member that reacted in every start, or in effect in its lowest structure, is missing. Reactions weren't searched for and no barrier was calculated, so a member with no remark on a lower product may be only metastable too. Members can also differ in their cell, as each one's coverage shows, and unlike surfaces in their slab's thickness and in how fully they're ended. The methods beyond DFT are single points on r²SCAN+rVV10's structures. The RPA takes the whole slab and PBEsol's orbitals, and rSE adds renormalised single excitations. A CCSD(T)-corrected value is RPA+rSE's on the slab, or failing that r²SCAN+rVV10's, plus CCSD(T)'s difference from it on a capped cluster."], "members": [{"member": "MoO2Cl2", "note": "0.8 per nm²; no bond to the surface; the search also met a lower product of a reaction, at -1.14 eV in r²SCAN+rVV10; in r²SCAN+rVV10 its class is unchecked against measurements; in RPA+rSE its class is unchecked against measurements", "RPA+rSE": -0.55, "RPA": -0.37, "r²SCAN+rVV10": -0.47, "rev-vdW-DF2": -0.39, "RPBE-D3": -0.47, "HSE06-D3": -0.67, "ωB97M-V": -0.52}, {"member": "Mo(CO)6", "note": "0.8 per nm²; no bond to the surface; in r²SCAN+rVV10 its class is unchecked against measurements; in RPA+rSE its class is unchecked against measurements", "RPA+rSE": -0.45, "RPA": -0.37, "r²SCAN+rVV10": -0.43, "rev-vdW-DF2": -0.36, "RPBE-D3": -0.41, "HSE06-D3": -0.57, "ωB97M-V": -0.52}], "agreement": {"margin": 0.05, "all methods": {"on_each_member's_sign": {"agree": 2, "disagree": 0}, "on_each_pair's_order": {"agree": 0, "disagree": 0, "too_close_to_tell": 1}}, "RPA against RPA+rSE": {"on_each_member's_sign": {"agree": 2, "disagree": 0}, "on_each_pair's_order": {"agree": 0, "disagree": 0, "too_close_to_tell": 1}, "mean_difference": 0.13, "mean_absolute_difference_as_percent_of_the_mean_size": 26.0, "mean_absolute_difference_in_changes_between_members_as_percent_of_their_mean_size": 100.0}, "r²SCAN+rVV10 against RPA+rSE": {"on_each_member's_sign": {"agree": 2, "disagree": 0}, "on_each_pair's_order": {"agree": 0, "disagree": 0, "too_close_to_tell": 1}, "mean_difference": 0.05, "mean_absolute_difference_as_percent_of_the_mean_size": 10.0, "mean_absolute_difference_in_changes_between_members_as_percent_of_their_mean_size": 60.0}, "rev-vdW-DF2 against RPA+rSE": {"on_each_member's_sign": {"agree": 2, "disagree": 0}, "on_each_pair's_order": {"agree": 0, "disagree": 0, "too_close_to_tell": 1}, "mean_difference": 0.125, "mean_absolute_difference_as_percent_of_the_mean_size": 25.0, "mean_absolute_difference_in_changes_between_members_as_percent_of_their_mean_size": 70.0}, "RPBE-D3 against RPA+rSE": {"on_each_member's_sign": {"agree": 2, "disagree": 0}, "on_each_pair's_order": {"agree": 1, "disagree": 0}, "mean_difference": 0.06, "mean_absolute_difference_as_percent_of_the_mean_size": 12.0, "mean_absolute_difference_in_changes_between_members_as_percent_of_their_mean_size": 40.0}, "HSE06-D3 against RPA+rSE": {"on_each_member's_sign": {"agree": 2, "disagree": 0}, "on_each_pair's_order": {"agree": 1, "disagree": 0}, "mean_difference": -0.12, "mean_absolute_difference_as_percent_of_the_mean_size": 24.0, "mean_absolute_difference_in_changes_between_members_as_percent_of_their_mean_size": 0.0}, "ωB97M-V against RPA+rSE": {"on_each_member's_sign": {"agree": 2, "disagree": 0}, "on_each_pair's_order": {"agree": 0, "disagree": 0, "too_close_to_tell": 1}, "mean_difference": -0.02, "mean_absolute_difference_as_percent_of_the_mean_size": 10.0, "mean_absolute_difference_in_changes_between_members_as_percent_of_their_mean_size": 100.0}}}]}